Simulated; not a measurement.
{"formula": "Zr4NiAg", "space_group": "P4/mcc", "property": "plasma frequency and Fermi velocity", "method": {"name": "r²SCAN", "program": "The DFT code and BoltzTraP2 26.3.1", "known_error": "In our tests on 28 metals, its plasma frequencies missed the measured ones by 13% in the median and were mostly too high, most of all in the magnets Fe and FeSn, at 1.7 and 2.6 times the measured."}, "notes": ["BoltzTraP2 interpolated the bands from 1440 irreducible k-points. The sums over the Fermi surface are at 300 K, without spin–orbit coupling. The plasma frequency is Drude's, unscreened. All electrons are taken to have one mean free path λ, which isn't calculated. Correlations that make electrons heavier are left out."], "values": {"plasma_frequency_eV": 2.57, "rms_fermi_velocity_1e5_m_per_s": 2.23, "resistivity_times_mean_free_path_1e-16_ohm_m2": 18.0, "lowest_plasma_frequency_eV": 2.28, "highest_plasma_frequency_eV": 3.06, "resistivity_times_mean_free_path_along_best_axis_1e-16_ohm_m2": 12.9, "resistivity_times_mean_free_path_along_worst_axis_1e-16_ohm_m2": 22.5}, "structure": {"cell": {"a": 6.681, "c": 5.338}, "sites": [["Zr", "8m", 0.1453, 0.3277, 0], ["Ni", "2a", 0, 0, 0.25], ["Ag", "2c", 0.5, 0.5, 0.25]], "relaxed_in": "r²SCAN", "starting_structure": "a guess, made by putting other elements into a known structure and scaling its cell"}, "ground_state": {"method": "r²SCAN", "program": "dft", "energy_above_hull_meV_per_atom": 60, "magnetic_order": "none"}, "notes_on_the_results": {"notes": ["The plasma frequency is 2.28 eV in the ab plane and 3.06 along c, with a root mean square of 2.57. On their own k-mesh, these sums have 1.01 states per eV and atom at the Fermi level.", "The resistivity times λ is 22.5 × 10⁻¹⁶ Ω m² in the ab plane and 12.9 along c, with a harmonic mean of 18.0."]}, "run_times": {"this_property": ["r²SCAN single point with band energies (12 atoms, 180 k-points, bands at 42 k-points): 16 s on 4 vCPUs (AMD EPYC).", "r²SCAN single point with band energies, 9 runs (12 atoms, 180 k-points): from 9 s (bands at 100 k-points) to 30 s (bands at 720 k-points) on 16 vCPUs (AMD EPYC), summing to 3.3 min.", "BoltzTraP2, band interpolation and Boltzmann transport, 5 runs (12 atoms): from 3 s (11 bands, 42 irreducible k-points) to 17 s (14 bands, 1,440 irreducible k-points) on 4 vCPUs (Intel Xeon), summing to 31 s.", "Together these used 56 vCPU-minutes."]}}